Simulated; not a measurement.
{"reaction": "W(CH3)6 + CH3OH → W(CH3O)(CH3)5 + CH4", "what": "Protolysis in the gas: the CH3O of CH3OH takes the place of CH3 on W, and that leaves with its H.", "about": "One reaction of two uncharged molecules in the gas. The first is a precursor for atomic layer or chemical vapour deposition, a fragment of one or the product of its earlier exchanges, and the other a co-reactant, etchant, by-product or radical that it may meet. Such reactions run where doses overlap, and are only analogues of those on a surface. The reaction was listed by rule, so the same pair may react faster in another way, and its molecules may never have been made. Each is taken as a monomer, though some, such as BH3 and many of Al's, dimerise. Formulas show which atoms are joined, and no multiple bonds.", "method": {"program": "PySCF 2.15.1, in Gaussian basis sets with density fitting. Elements beyond Kr have scalar-relativistic core potentials, and lighter ones no relativity.", "search": "The learned potential OrbMol-v2 searched each molecule's shapes, conformers and spins. It sought the path from random guesses with the bonds half made, and by drawing the free molecules together, and followed each saddle down on both sides. Isomers of one complex are taken to interconvert freely.", "structures": "The lowest few forms of each molecule and the lowest path's saddles were relaxed in ωB97X-D3(BJ), in def2-TZVP with def2-SVP on C and H. So were that path's intermediates, and the reactants' complex and the deepest one where the potential binds them by over 34 kJ/mol, in one whole spin. That functional also gave the harmonic vibrations (by finite differences), the dipoles, the Mayer bond orders and the Hirshfeld charges, whose free atoms are spherical, spin-restricted Hartree–Fock ones.", "energies": "Single points on those structures in def2-TZVPD, with no counterpoise correction. ωB97M-V is the main method, and each molecule has the spin that is lowest in it. Open shells are unrestricted, and so is a singlet saddle, pair's complex or molecule with a partly filled d shell, where ωB97X-D3(BJ) finds that lower. Those states were tested for stability only in that functional, from which the others start. The d⁰ molecules of Cr, Ru and Os were tested too, unless a doubt says otherwise, but are taken as open shells only where all four functionals prefer that by 8 kJ/mol or more, since exact exchange favours it. Other singlet molecules are restricted and untested. r²SCAN has no exact exchange, and usually puts barriers too low. Spin–orbit coupling is left out, but for the levels of free O, OH and halogen atoms, which are from separate first-order PBE0 runs in our DFT code.", "thermal_terms": "Ideal gases at 1 bar, of rigid rotors with unscaled harmonic vibrations, each in one conformer. The entropy of modes under about 100 cm⁻¹ is damped by Grimme's formula. All the methods share these terms.", "rates": "Transition-state theory from the free reactants over each saddle, with Eckart's tunnelling. That is in series with their meeting, as hard spheres 5 Å across, and with the products' parting, by detailed balance with such a meeting (or for a single product, with its falling apart at kT/h). They're forward rates, in the limit of high pressure, with any complex in a steady state. An error of 10 kJ/mol changes one eightfold at 300 °C. The shared entropies' error can be tenfold too, and isn't in the spread."}, "known_errors": ["Against measurements on small molecules, ωB97M-V missed three of our five marks. Its reaction enthalpies are off by 7 kJ/mol on average (8%) in 27 cases with no transition metal, which passed, and by 20 (24%) in 14 with one, which missed. Its 16 rates of abstraction are off threefold on average, which passed. Its 12 other rates are off twentyfold, and their changes between like cases by 106%, which missed. The worst are its only two of transition metals: Ti(NMe2)4 with NH3 is ten million times too slow, for no known reason, and Fe(CO)4 with H2, which changes spin, 20,000 times too fast. Its 20 activation energies are off by 7 kJ/mol (42%), which missed. In that order CCSD(T), which lacks that Ti case, is off by 6%, 16%, elevenfold, eightfold and 21%. Four more cases have no calculated rate. Nearly all the rates are of silanes and germanes, and none is of Mo, W, Ru, Rh or Ir, nor of an exchange between centres, a silylation, an addition to an oxo or a transfer of O.", "In 47 random cases with a rate, most of them small, a separate search from other random starts gave one over ten times higher in 1 (2%), by 300,000 times, and over ten times lower in 2.", "DFT refines only the potential's lowest saddle for a stage, unless that fails. "], "molecules": {"W(CH3)6": {"spin": "singlet", "reacting_bonds": ["W–C 2.13 Å, order 1.09"], "charges_e": ["W +0.64"], "dipole_D": 1.19, "symmetry_number": 3}, "CH3OH": {"spin": "singlet", "reacting_bonds": ["H–O 0.96 Å, order 0.98"], "dipole_D": 1.78, "symmetry_number": 1}, "W(CH3O)(CH3)5": {"spin": "singlet", "reacting_bonds": ["W–O 1.86 Å, order 1.13"], "charges_e": ["W +0.66"], "dipole_D": 2.24, "symmetry_number": 1}, "CH4": {"spin": "singlet", "reacting_bonds": ["H–C 1.10 Å, order 1.00"], "dipole_D": 0.0, "symmetry_number": 12}}, "reaction_enthalpy_at_298_K_kJ_mol": {"ωB97M-V": -154.9, "PW6B95-D3(BJ)": -159.3, "PBE0-D3(BJ)": -152.5, "r²SCAN-D4": -165.2, "range": "12.7 kJ/mol, 8% of their mean size", "signs": "agree"}, "of_which_zero_point_kJ_mol": 1.3, "reaction_entropy_at_298_K_J_mol_K": -22.3, "ωB97M-V_reaction_free_energy_at_1_bar_kJ_mol": {"100 °C": -146.2, "200 °C": -143.3, "300 °C": -140.2, "400 °C": -136.9}, "paths": [{"whole_spin": "singlet", "tries": 128, "path": "The lowest found. A lower one may exist.", "stages": [{"saddle_between": "the reactants' complex and the products' complex, by descents on the potential, whose saddle is like this one", "imaginary_mode_cm-1": "1279i", "enthalpy_over_the_free_reactants_at_298_K_kJ_mol": {"ωB97M-V": 38.8, "PW6B95-D3(BJ)": 40.4, "PBE0-D3(BJ)": 40.9, "r²SCAN-D4": 27.1, "range": "13.8 kJ/mol, 38% of their mean size", "signs": "agree"}, "of_which_zero_point_kJ_mol": 2.1, "entropy_at_298_K_J_mol_K": -191.8, "parting": ["W–C 2.46 Å, order 0.61", "H–O 1.22 Å, order 0.43"], "forming": ["W–O 2.21 Å, order 0.49", "H–C 1.39 Å, order 0.45"], "other_bonds_between_the_two": ["W–H 2.04 Å, order 0.13"], "charge_on_the_first_reactants_atoms_e": 0.01, "structure_Å": "W 0.00 0.00 0.00; C 0.11 -2.13 0.32; H -0.15 -2.70 -0.58; H 1.14 -2.40 0.60; H -0.55 -2.47 1.14; C -1.32 1.42 1.02; H -2.13 1.85 0.42; H -0.80 2.23 1.54; H -1.78 0.77 1.79; C 0.81 -0.06 1.97; H 0.90 0.92 2.45; H 1.83 -0.48 1.83; H 0.24 -0.74 2.62; C 1.37 -0.37 -1.60; H 1.76 0.47 -2.18; H 2.21 -0.87 -1.08; H 0.90 -1.12 -2.27; C -1.96 -0.67 -0.55; H -2.65 0.13 -0.84; H -1.84 -1.36 -1.41; H -2.42 -1.25 0.27; C -0.57 1.61 -1.77; H 0.12 2.14 -2.45; H -1.42 2.27 -1.53; H -0.94 0.76 -2.37; C 1.43 2.92 0.72; H 1.31 2.72 1.80; H 2.42 3.37 0.57; H 0.66 3.64 0.42; O 1.36 1.73 -0.04; H 0.47 1.78 -0.87"}]}], "rates": {"°C": [100, 200, 300, 400], "log10_rate_constant_cm3_per_molecule_and_s": {"ωB97M-V": [-21.3, -20.2, -19.3, -18.7], "PW6B95-D3(BJ)": [-21.5, -20.3, -19.5, -18.8], "PBE0-D3(BJ)": [-21.6, -20.4, -19.5, -18.8], "r²SCAN-D4": [-19.7, -18.9, -18.3, -17.8], "range": [1.9, 1.5, 1.2, 1.0]}, "ωB97M-V_log10_chance_per_collision": [-11.9, -10.8, -10.0, -9.4], "ωB97M-V_limited_at_300_°C_by": "a saddle", "ωB97M-V_tunnelling_factor_at_the_highest_saddle": [3.2, 2.0, 1.6, 1.4]}, "run_times": ["search over shapes, conformers and spins, with the learned potential OrbMol-v2, 2 runs (25 to 26 atoms): 59 to 69 s each on 16 vCPUs (AMD EPYC, Intel Xeon).", "ωB97X-D3(BJ) relaxations and vibrations, and single points in four functionals, in PySCF, 2 runs (25 to 26 atoms): 1,721 to 2,270 s each on 8 vCPUs (AMD EPYC).", "search over shapes, conformers and spins, with the learned potential OrbMol-v2, 2 runs (5 to 6 atoms): 9 to 12 s each on 4 vCPUs (AMD EPYC, Intel Xeon).", "ωB97X-D3(BJ) relaxations and vibrations, and single points in four functionals, in PySCF, 2 runs (5 to 6 atoms): 15 to 31 s each on 4 vCPUs (AMD EPYC).", "search for a reaction's path, with the learned potential OrbMol-v2, 2 runs (31 atoms): 1,677 to 1,686 s each on 16 vCPUs (AMD EPYC).", "ωB97X-D3(BJ) saddle search and vibrations, and single points in four functionals, in PySCF (31 atoms): 4,474 s on 8 vCPUs (Intel Xeon)."]}